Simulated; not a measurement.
{"series": "Adsorption of the compounds MH4 on fluorinated monoclinic HfO₂(001), with 7.6 bridging F per nm²", "what_changes": "the central atom M", "about": "These values are gathered from the members' own records, and the series may have further members that aren't given here. A pair of members is compared in the methods that have both. The methods disagree on it if two put it in opposite orders, each by more than any stated margin, and it's otherwise too close to tell if one is within that margin. Signs are counted likewise. A percentage is null where the mean size is within the margin. Agreement between methods doesn't show that they're right.", "quantities": [{"quantity": "adsorption energy, in eV", "methods_and_checks": ["Plane-wave PAW DFT, with one adsorbate in a periodic slab's cell. A learned potential proposed the poses, r²SCAN+rVV10 relaxed the best, and the other functionals took its lowest structure, which they relaxed again on metals and left as it was elsewhere, so another form may be lower in them. Each value is for the lowest structure found in which the adsorbate stays whole, counted from the clean slab and the free adsorbate, and is negative for binding. A member that reacted in every start, or in effect in its lowest structure, is missing. Reactions weren't searched for and no barrier was calculated, so a member with no remark on a lower product may be only metastable too. Members can also differ in their cell, as each one's coverage shows, and unlike surfaces in their slab's thickness and in how fully they're ended."], "members": [{"member": "CH4", "note": "0.9 per nm²; C partly bonded to the surface's Hf at 3.07 Å; counted from a metastable form of the clean slab; its class is unchecked against measurements", "r²SCAN+rVV10": -0.29, "rev-vdW-DF2": -0.19, "RPBE-D3": -0.19, "HSE06-D3": -0.27, "ωB97M-V": -0.3}, {"member": "SiH4", "note": "0.9 per nm²; H bonded to the surface's Hf at 2.27 Å; counted from a metastable form of the clean slab; its class is unchecked against measurements", "r²SCAN+rVV10": -0.45, "rev-vdW-DF2": -0.36, "RPBE-D3": -0.33, "HSE06-D3": -0.49, "ωB97M-V": -0.47}, {"member": "GeH4", "note": "0.9 per nm²; H bonded to the surface's Hf at 2.29 Å; counted from a metastable form of the clean slab; its class is unchecked against measurements", "r²SCAN+rVV10": -0.45, "rev-vdW-DF2": -0.35, "RPBE-D3": -0.34, "HSE06-D3": -0.5, "ωB97M-V": -0.46}], "agreement": {"margin": 0.05, "all methods": {"on_each_member's_sign": {"agree": 3, "disagree": 0}, "on_each_pair's_order": {"agree": 2, "disagree": 0, "too_close_to_tell": 1}}, "rev-vdW-DF2 against r²SCAN+rVV10": {"on_each_member's_sign": {"agree": 3, "disagree": 0}, "on_each_pair's_order": {"agree": 2, "disagree": 0, "too_close_to_tell": 1}, "mean_difference": 0.0967, "mean_absolute_difference_as_percent_of_the_mean_size": 24.4, "mean_absolute_difference_in_changes_between_members_as_percent_of_their_mean_size": 6.3}, "RPBE-D3 against r²SCAN+rVV10": {"on_each_member's_sign": {"agree": 3, "disagree": 0}, "on_each_pair's_order": {"agree": 2, "disagree": 0, "too_close_to_tell": 1}, "mean_difference": 0.11, "mean_absolute_difference_as_percent_of_the_mean_size": 27.7, "mean_absolute_difference_in_changes_between_members_as_percent_of_their_mean_size": 12.5}, "HSE06-D3 against r²SCAN+rVV10": {"on_each_member's_sign": {"agree": 3, "disagree": 0}, "on_each_pair's_order": {"agree": 2, "disagree": 0, "too_close_to_tell": 1}, "mean_difference": -0.0233, "mean_absolute_difference_as_percent_of_the_mean_size": 9.2, "mean_absolute_difference_in_changes_between_members_as_percent_of_their_mean_size": 43.7}, "ωB97M-V against r²SCAN+rVV10": {"on_each_member's_sign": {"agree": 3, "disagree": 0}, "on_each_pair's_order": {"agree": 2, "disagree": 0, "too_close_to_tell": 1}, "mean_difference": -0.0133, "mean_absolute_difference_as_percent_of_the_mean_size": 3.4, "mean_absolute_difference_in_changes_between_members_as_percent_of_their_mean_size": 6.2}}}]}